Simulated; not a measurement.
{"series": "Thermal ALD on RuAl(110) from RuCl4", "what_changes": "the co-reactant", "about": "These values are gathered from the members' own records, and the series may have further members that aren't given here. A pair of members is compared in the methods that have both. The methods disagree on it if two put it in opposite orders, each by more than any stated margin, and it's otherwise too close to tell if one is within that margin. Signs are counted likewise. A percentage is null where the mean size is within the margin. Agreement between methods doesn't show that they're right.", "quantities": [{"quantity": "the lowest temperature at which the film grows, limited or not, in K", "methods_and_checks": ["Our own mean-field simulations of thermal ALD on one face of the film, every 25 °C from 50 to 650 °C, with rate constants from plane-wave DFT: rev-vdW-DF2's structures and vibrations, and each functional's single points. The model has only the film's own surface and buries free carbon only where a quantity says so, so it can miss the decomposition that ends a real window. It assumes that by-products never return, so that an uphill cycle can run, that a dose of Si or B limits itself, and that just one layer of a compound film can react in a cycle, and mixes freely. It also assumes that H and a co-reactant's own species don't crowd the precursor's, though in DFT's layers they do. Many windows rest on that, so a note gives rev-vdW-DF2's value with shared crowding where it differs. Each cycle has its own list of steps, whose choice can change a carbon-bearing precursor's growth hundreds of times, and decide whether there is any. A full layer can jam, since a step's products need their whole size in it, which can give a false lack of growth. Growth can be very sensitive to those sizes: making one residue 7% smaller cut one cycle's a hundredfold, and giving fragments that differ only in H their own sizes, in place of one, moved some onsets by over 200 K, in several functionals alike. Growth counts as the film's where it's near its composition, the precursor doesn't go on depositing with its residues, and no one foreign solid stays favoured, with over one atom a nm² of its foreign elements on the face, through all the doses (in unlimited growth, the precursor's) of the last cycle, or of most of the last ones where they swing. One usually is after some dose, so a real film may be impure. Growth doesn't count as self-limited where a longer dose of the precursor, or of a co-reactant with Al or Zn, was found to raise the deposit steeply, to several layers. All four functionals put every checked deposition from a halide, a carbonyl or RuO4 too far uphill, by about half of its enthalpy's mean size, so a lack of growth, or etching, may be false even where they agree. This model missed our pass mark against published processes (70% of each outcome right, and temperatures within 50 K, better than guessing their median and 75% in order). So did an earlier version, whose cases guided its changes. It ran at its own doses, on flat faces, and is fitted to no case, but wasn't built blind to any. Growth counted, self-limited or not, at any temperature that the paper tried, unless one foreign solid stayed favoured. The figures are rev-vdW-DF2's. Its new cases are too few for a pass. Of 6 processes that grew the metal, it grew it in 3, but all of those are just old cases with one more dose. In 6 that grew an oxide or a nitride, it grew no metal, but nothing else either. For 7 precursors, its temperatures of decomposition were a mean 219 K from the published ones (42% of the absolute temperature; +162 K with its sign), or 120 K (23%; +40 K) if their carbon can become graphite, against 85 K for guessing their median. Many of the published ones are only upper bounds, and one is disputed. On the old cases, which are no test of the changes, it grew the metal in 19 of the 24 that did (RPBE in 4, and rev-vdW-DF2 in 2 if every adsorbate crowds every other), and wrongly in 3 of the 11 that didn't. It was off by 78 K (16%; +58 K) in 18 lowest reported temperatures of growth, against 47 K for guessing, and by 267 K (50%; +255 K) in 8 of decomposition, or 126 K (24%; +37 K) with graphite, against 86 K. Temperatures outside 50 to 650 °C count as those ends, and without graphite 9 of the 15 precursors didn't decompose below 650 °C. Most of the processes that grew the metal burn the ligands of Ru, Rh or Ir, and none confirms the model's growth from a chloride, or of a silicide or an aluminide. The model also missed our pass mark on published processes for Co, Cu, Ni, Pt, W and four nitrides, with no silicide or aluminide among them. They were listed beforehand, but the model was then changed after runs on closely related cycles, and a few weren't calculated. In rev-vdW-DF2 it grew the metal in 13 of 15 that did (7 if every adsorbate crowds every other, and 4 in RPBE), though two of those were only a Cu precursor's own decomposition. The count stayed at 13 until more of nitrogen's steps were added, which made it 14, but that came after these results had been seen, so the gain is no test. It grew the metal in just 2 of 12 more that had been set aside as poorer tests. It grew a conducting nitride in 2 of 10 that did, and only from 450 °C. Of 28 that gave an oxide, another nitride or nothing, it wrongly grew the conductor in 11 (4 with that crowding), and nothing in 14. With O₂ or O₃ as the only co-reactant, all 12 processes of Co, Cu, Ni and W really gave oxides, but it gave the metal in 7. It was off by a mean 122 K (23% of the absolute temperature; +89 K with its sign) in 11 lowest reported temperatures of growth, most of all on the nitrides, against 79 K for guessing their median. In 11 temperatures of decomposition, many only bounds and none on Cu or Ni, it was off by 264 K (51%; +264 K), or 135 K (26%; +84 K) with graphite, against 66 K. Those figures count as 650 °C the 2 that didn't grow below that, and the 7 that didn't decompose (1 with graphite)."], "members": [{"member": "Al(C2H5)3", "note": "None up to 923 K in optB88-vdW and RPBE. With shared crowding, none. The cycles already deposit from 473 K in RPBE (solid C), and only the favouring of that solid keeps this from counting. How much of it would form wasn't calculated. At 175 °C rev-vdW-DF2 favours solid C after Al(C2H5)3, by 1.07 eV an atom. The model keeps such atoms on top, for another dose to remove, so a real film may be less pure, or that solid. Any metal from the precursor by itself grows at this compound face's rates, though it would soon cover the face, so such growth may be false. AlCl or RuCl3 (which is assumed to be as volatile as RuI3) leaves as fast as its vapour pressure in the model allows at 400 to 625 °C in rev-vdW-DF2; 350 to 600 °C in r²SCAN+rVV10; 175 to 200 and 425 to 650 °C in optB88-vdW. That rate is an upper bound, and the pressure can be several powers of ten off, so any etching, onset or end of growth there is unsure. Each functional takes free RuCl4 at its own lowest spin, with 0 unpaired electrons in rev-vdW-DF2, but 4 in r²SCAN+rVV10. On the face they all began from rev-vdW-DF2's spin, so one that favours another may bind it too weakly, by up to several tenths of an eV. At 50 °C in rev-vdW-DF2; 175 °C in optB88-vdW the cycles don't settle, but swing, and their mean is given. Such swings need the model's uniform layer, and may not be real. In rev-vdW-DF2 at 150 to 400 °C a dose converts or removes nearly all of the main solid in the one layer within reach, so with a deeper reach it might go on.", "rev-vdW-DF2": 423.0, "r²SCAN+rVV10": 398.0}, {"member": "Al(CH3)2Cl and then H2", "note": "None up to 923 K in RPBE. With shared crowding, none. The cycles already deposit from 498 K in RPBE (solid C), and only the favouring of that solid keeps this from counting. How much of it would form wasn't calculated. At 200 °C rev-vdW-DF2 favours solid C after Al(CH3)2Cl, by 1.39 eV an atom; and C after H2, by 0.05 eV an atom. The model keeps such atoms on top, for another dose to remove, so a real film may be less pure, or that solid. Any metal from the precursor by itself grows at this compound face's rates, though it would soon cover the face, so such growth may be false. RuCl3 (which is assumed to be as volatile as RuI3) leaves as fast as its vapour pressure in the model allows at 400 to 600 °C in rev-vdW-DF2; 350 to 600 °C in r²SCAN+rVV10; 425 to 650 °C in optB88-vdW. That rate is an upper bound, and the pressure can be several powers of ten off, so any etching, onset or end of growth there is unsure. Each functional takes free RuCl4 at its own lowest spin, with 0 unpaired electrons in rev-vdW-DF2, but 4 in r²SCAN+rVV10. On the face they all began from rev-vdW-DF2's spin, so one that favours another may bind it too weakly, by up to several tenths of an eV. At 125 °C in r²SCAN+rVV10, where no growth is given, Ru starts to deposit within 200 more cycles, though perhaps not as the pure film. A functional was run so long at one temperature at most, so growth may start late at others too. Such swings need the model's uniform layer, and may not be real. In rev-vdW-DF2 at 150 to 400 °C a dose converts or removes nearly all of the main solid in the one layer within reach, so with a deeper reach it might go on.", "rev-vdW-DF2": 448.0, "r²SCAN+rVV10": 498.0, "optB88-vdW": 423.0}, {"member": "Al(CH3)3", "note": "None up to 923 K in RPBE. With shared crowding, none. The cycles already deposit from 398 K in r²SCAN+rVV10 (solid C) and 573 K in RPBE (solid C), and only the favouring of that solid keeps this from counting. How much of it would form wasn't calculated. At 200 °C rev-vdW-DF2 favours solid C after Al(CH3)3, by 1.47 eV an atom. The model keeps such atoms on top, for another dose to remove, so a real film may be less pure, or that solid. Any metal from the precursor by itself grows at this compound face's rates, though it would soon cover the face, so such growth may be false. RuCl3 (which is assumed to be as volatile as RuI3) leaves as fast as its vapour pressure in the model allows at 400 to 625 °C in rev-vdW-DF2; 350 to 600 °C in r²SCAN+rVV10; 425 to 650 °C in optB88-vdW. That rate is an upper bound, and the pressure can be several powers of ten off, so any etching, onset or end of growth there is unsure. Each functional takes free RuCl4 at its own lowest spin, with 0 unpaired electrons in rev-vdW-DF2, but 4 in r²SCAN+rVV10. On the face they all began from rev-vdW-DF2's spin, so one that favours another may bind it too weakly, by up to several tenths of an eV. In rev-vdW-DF2 at 200 °C more of the metal goes into Ru2Al3 than into RuAl. It counts as the film because the whole deposit is within 9 at.% of its composition. At 75 °C in r²SCAN+rVV10 the cycles don't settle, but swing, and their mean is given. Such swings need the model's uniform layer, and may not be real. In rev-vdW-DF2 at 150 to 400 °C a dose converts or removes nearly all of the main solid in the one layer within reach, so with a deeper reach it might go on.", "rev-vdW-DF2": 448.0, "r²SCAN+rVV10": 498.0, "optB88-vdW": 448.0}, {"member": "Al(CH3)3 and then H2", "note": "None up to 923 K in RPBE. With shared crowding, none. The cycles already deposit from 548 K in RPBE (solid C), and only the favouring of that solid keeps this from counting. How much of it would form wasn't calculated. At 200 °C rev-vdW-DF2 favours solid C after Al(CH3)3, by 1.46 eV an atom; and C after H2, by 0.05 eV an atom. The model keeps such atoms on top, for another dose to remove, so a real film may be less pure, or that solid. Any metal from the precursor by itself grows at this compound face's rates, though it would soon cover the face, so such growth may be false. No calculated solid limits how fast AlHCl2 can leave, so that volatility is assumed. RuCl3 (which is assumed to be as volatile as RuI3) leaves as fast as its vapour pressure in the model allows at 400 to 600 °C in rev-vdW-DF2; 350 to 600 °C in r²SCAN+rVV10; 425 to 650 °C in optB88-vdW. That rate is an upper bound, and the pressure can be several powers of ten off, so any etching, onset or end of growth there is unsure. Each functional takes free RuCl4 at its own lowest spin, with 0 unpaired electrons in rev-vdW-DF2, but 4 in r²SCAN+rVV10. On the face they all began from rev-vdW-DF2's spin, so one that favours another may bind it too weakly, by up to several tenths of an eV. In rev-vdW-DF2 at 200 °C more of the metal goes into Ru2Al3 than into RuAl. It counts as the film because the whole deposit is within 9 at.% of its composition. At 75 °C in optB88-vdW, where no growth is given, Ru starts to deposit within 200 more cycles, though perhaps not as the pure film. A functional was run so long at one temperature at most, so growth may start late at others too. At 50 °C in RPBE the cycles don't settle, but swing, and their mean is given. Such swings need the model's uniform layer, and may not be real. In rev-vdW-DF2 at 150 to 400 °C a dose converts or removes nearly all of the main solid in the one layer within reach, so with a deeper reach it might go on.", "rev-vdW-DF2": 448.0, "r²SCAN+rVV10": 498.0, "optB88-vdW": 423.0}, {"member": "Al(CH3CH(CH2)CH3)3", "note": "None up to 923 K in rev-vdW-DF2, r²SCAN+rVV10 and optB88-vdW. The cycles already deposit from 573 K in r²SCAN+rVV10 (solid C) and 473 K in optB88-vdW (solid C), and only the favouring of that solid keeps this from counting. How much of it would form wasn't calculated. Any metal from the precursor by itself grows at this compound face's rates, though it would soon cover the face, so such growth may be false. AlCl or AlCl3 or RuCl3 (which is assumed to be as volatile as RuI3) leaves as fast as its vapour pressure in the model allows at 175 and 400 to 600 °C in rev-vdW-DF2; 350 to 600 °C in r²SCAN+rVV10; 75, 175 and 425 to 650 °C in optB88-vdW. That rate is an upper bound, and the pressure can be several powers of ten off, so any etching, onset or end of growth there is unsure. Each functional takes free RuCl4 at its own lowest spin, with 0 unpaired electrons in rev-vdW-DF2, but 4 in r²SCAN+rVV10. On the face they all began from rev-vdW-DF2's spin, so one that favours another may bind it too weakly, by up to several tenths of an eV. At 175, 225 and 275 to 325 °C in rev-vdW-DF2; 175 °C in r²SCAN+rVV10; 75 and 175 °C in optB88-vdW the cycles don't settle, but swing, and their mean is given. Such swings need the model's uniform layer, and may not be real. In rev-vdW-DF2 at 175 to 400 °C a dose converts or removes nearly all of the main solid in the one layer within reach, so with a deeper reach it might go on.", "RPBE": 373.0}, {"member": "Al(N(CH3)2)3 and then H2", "note": "None up to 923 K in RPBE. With shared crowding, none. At 325 °C rev-vdW-DF2 favours solid C after Al(N(CH3)2)3, by 1.22 eV an atom; and AlN after H2, by 0.78 eV an atom. The model keeps such atoms on top, for another dose to remove, so a real film may be less pure, or that solid. Any metal from the precursor by itself grows at this compound face's rates, though it would soon cover the face, so such growth may be false. RuCl3 (which is assumed to be as volatile as RuI3) leaves as fast as its vapour pressure in the model allows at 400 to 600 °C in rev-vdW-DF2; 350 to 600 °C in r²SCAN+rVV10; 425 to 650 °C in optB88-vdW. That rate is an upper bound, and the pressure can be several powers of ten off, so any etching, onset or end of growth there is unsure. Each functional takes free RuCl4 at its own lowest spin, with 0 unpaired electrons in rev-vdW-DF2, but 4 in r²SCAN+rVV10. On the face they all began from rev-vdW-DF2's spin, so one that favours another may bind it too weakly, by up to several tenths of an eV. In rev-vdW-DF2 at 325 °C more of the metal goes into Ru2Al3 than into RuAl. It counts as the film because the whole deposit is within 9 at.% of its composition. In rev-vdW-DF2 at 275 to 400 °C a dose converts or removes nearly all of the main solid in the one layer within reach, so with a deeper reach it might go on.", "rev-vdW-DF2": 573.0, "r²SCAN+rVV10": 648.0, "optB88-vdW": 548.0}, {"member": "AlCl3 and then H2", "note": "None up to 923 K in rev-vdW-DF2, r²SCAN+rVV10, optB88-vdW and RPBE. Any metal from the precursor by itself grows at this compound face's rates, though it would soon cover the face, so such growth may be false. RuCl3 (which is assumed to be as volatile as RuI3) leaves as fast as its vapour pressure in the model allows at 400 to 600 °C in rev-vdW-DF2; 350 to 600 °C in r²SCAN+rVV10; 425 to 650 °C in optB88-vdW. That rate is an upper bound, and the pressure can be several powers of ten off, so any etching, onset or end of growth there is unsure. Each functional takes free RuCl4 at its own lowest spin, with 0 unpaired electrons in rev-vdW-DF2, but 4 in r²SCAN+rVV10. On the face they all began from rev-vdW-DF2's spin, so one that favours another may bind it too weakly, by up to several tenths of an eV. Growth counts as self-limited at 500 to 625 °C in r²SCAN+rVV10, though it's unlimited at a lower temperature. Only thresholds tell the two apart, so it may still rise in step with the dose. "}, {"member": "AlH(CH3)2", "note": "None up to 923 K in rev-vdW-DF2, optB88-vdW and RPBE. The cycles already deposit from 423 K in r²SCAN+rVV10 (solid C) and 348 K in optB88-vdW (solid C), and only the favouring of that solid keeps this from counting. How much of it would form wasn't calculated. Any metal from the precursor by itself grows at this compound face's rates, though it would soon cover the face, so such growth may be false. AlCl or RuCl3 (which is assumed to be as volatile as RuI3) leaves as fast as its vapour pressure in the model allows at 175 to 200 and 400 to 625 °C in rev-vdW-DF2; 300 to 600 °C in r²SCAN+rVV10; 175 to 225 and 425 to 650 °C in optB88-vdW. That rate is an upper bound, and the pressure can be several powers of ten off, so any etching, onset or end of growth there is unsure. Each functional takes free RuCl4 at its own lowest spin, with 0 unpaired electrons in rev-vdW-DF2, but 4 in r²SCAN+rVV10. On the face they all began from rev-vdW-DF2's spin, so one that favours another may bind it too weakly, by up to several tenths of an eV. At 150 and 200 °C in r²SCAN+rVV10; 75 °C in optB88-vdW the cycles don't settle, but swing, and their mean is given. Such swings need the model's uniform layer, and may not be real. In rev-vdW-DF2 at 125 to 400 °C a dose converts or removes nearly all of the main solid in the one layer within reach, so with a deeper reach it might go on.", "r²SCAN+rVV10": 473.0}, {"member": "AlH3(N(CH3)3)", "note": "None up to 923 K in rev-vdW-DF2 and optB88-vdW. Perhaps lower in RPBE. The cycles already deposit from 323 K in optB88-vdW (solid AlCl3), and only the favouring of that solid keeps this from counting. How much of it would form wasn't calculated. Any metal from the precursor by itself grows at this compound face's rates, though it would soon cover the face, so such growth may be false. No calculated solid limits how fast AlHCl2 can leave, so that volatility is assumed. That rate is an upper bound, and the pressure can be several powers of ten off, so any etching, onset or end of growth there is unsure. Each functional takes free RuCl4 at its own lowest spin, with 0 unpaired electrons in rev-vdW-DF2, but 4 in r²SCAN+rVV10. On the face they all began from rev-vdW-DF2's spin, so one that favours another may bind it too weakly, by up to several tenths of an eV. At 175 to 200 °C in rev-vdW-DF2; 275 to 300 °C in r²SCAN+rVV10; 150 to 175 °C in optB88-vdW; 50 °C in RPBE the cycles don't settle, but swing, and their mean is given. Such swings need the model's uniform layer, and may not be real. In rev-vdW-DF2 at 125 to 400 °C a dose converts or removes nearly all of the main solid in the one layer within reach, so with a deeper reach it might go on.", "r²SCAN+rVV10": 373.0, "RPBE": 323.0}], "agreement": {"all methods but RPBE": {"on_each_member's_sign": {"agree": 5, "disagree": 0}, "on_each_pair's_order": {"agree": 4, "disagree": 0, "too_close_to_tell": 6}}, "all methods": {"on_each_member's_sign": {"agree": 6, "disagree": 0}, "on_each_pair's_order": {"agree": 4, "disagree": 0, "too_close_to_tell": 6}}, "rev-vdW-DF2 against r²SCAN+rVV10": {"on_each_member's_sign": {"agree": 5, "disagree": 0}, "on_each_pair's_order": {"agree": 4, "disagree": 0, "too_close_to_tell": 6}, "mean_difference": -40.0, "mean_absolute_difference_as_percent_of_the_mean_size": 9.8, "mean_absolute_difference_in_changes_between_members_as_percent_of_their_mean_size": 40.0}, "optB88-vdW against r²SCAN+rVV10": {"on_each_member's_sign": {"agree": 4, "disagree": 0}, "on_each_pair's_order": {"agree": 3, "disagree": 0, "too_close_to_tell": 3}, "mean_difference": -75.0, "mean_absolute_difference_as_percent_of_the_mean_size": 14.0, "mean_absolute_difference_in_changes_between_members_as_percent_of_their_mean_size": 33.3}}}, {"quantity": "the width of the film's window of self-limited growth up to 400 °C, in K (25 for each temperature in it)", "methods_and_checks": ["Our own mean-field simulations of thermal ALD on one face of the film, every 25 °C from 50 to 650 °C, with rate constants from plane-wave DFT: rev-vdW-DF2's structures and vibrations, and each functional's single points. The model has only the film's own surface and buries free carbon only where a quantity says so, so it can miss the decomposition that ends a real window. It assumes that by-products never return, so that an uphill cycle can run, that a dose of Si or B limits itself, and that just one layer of a compound film can react in a cycle, and mixes freely. It also assumes that H and a co-reactant's own species don't crowd the precursor's, though in DFT's layers they do. Many windows rest on that, so a note gives rev-vdW-DF2's value with shared crowding where it differs. Each cycle has its own list of steps, whose choice can change a carbon-bearing precursor's growth hundreds of times, and decide whether there is any. A full layer can jam, since a step's products need their whole size in it, which can give a false lack of growth. Growth can be very sensitive to those sizes: making one residue 7% smaller cut one cycle's a hundredfold, and giving fragments that differ only in H their own sizes, in place of one, moved some onsets by over 200 K, in several functionals alike. Growth counts as the film's where it's near its composition, the precursor doesn't go on depositing with its residues, and no one foreign solid stays favoured, with over one atom a nm² of its foreign elements on the face, through all the doses (in unlimited growth, the precursor's) of the last cycle, or of most of the last ones where they swing. One usually is after some dose, so a real film may be impure. Growth doesn't count as self-limited where a longer dose of the precursor, or of a co-reactant with Al or Zn, was found to raise the deposit steeply, to several layers. All four functionals put every checked deposition from a halide, a carbonyl or RuO4 too far uphill, by about half of its enthalpy's mean size, so a lack of growth, or etching, may be false even where they agree. This model missed our pass mark against published processes (70% of each outcome right, and temperatures within 50 K, better than guessing their median and 75% in order). So did an earlier version, whose cases guided its changes. It ran at its own doses, on flat faces, and is fitted to no case, but wasn't built blind to any. Growth counted, self-limited or not, at any temperature that the paper tried, unless one foreign solid stayed favoured. The figures are rev-vdW-DF2's. Its new cases are too few for a pass. Of 6 processes that grew the metal, it grew it in 3, but all of those are just old cases with one more dose. In 6 that grew an oxide or a nitride, it grew no metal, but nothing else either. For 7 precursors, its temperatures of decomposition were a mean 219 K from the published ones (42% of the absolute temperature; +162 K with its sign), or 120 K (23%; +40 K) if their carbon can become graphite, against 85 K for guessing their median. Many of the published ones are only upper bounds, and one is disputed. On the old cases, which are no test of the changes, it grew the metal in 19 of the 24 that did (RPBE in 4, and rev-vdW-DF2 in 2 if every adsorbate crowds every other), and wrongly in 3 of the 11 that didn't. It was off by 78 K (16%; +58 K) in 18 lowest reported temperatures of growth, against 47 K for guessing, and by 267 K (50%; +255 K) in 8 of decomposition, or 126 K (24%; +37 K) with graphite, against 86 K. Temperatures outside 50 to 650 °C count as those ends, and without graphite 9 of the 15 precursors didn't decompose below 650 °C. Most of the processes that grew the metal burn the ligands of Ru, Rh or Ir, and none confirms the model's growth from a chloride, or of a silicide or an aluminide. The model also missed our pass mark on published processes for Co, Cu, Ni, Pt, W and four nitrides, with no silicide or aluminide among them. They were listed beforehand, but the model was then changed after runs on closely related cycles, and a few weren't calculated. In rev-vdW-DF2 it grew the metal in 13 of 15 that did (7 if every adsorbate crowds every other, and 4 in RPBE), though two of those were only a Cu precursor's own decomposition. The count stayed at 13 until more of nitrogen's steps were added, which made it 14, but that came after these results had been seen, so the gain is no test. It grew the metal in just 2 of 12 more that had been set aside as poorer tests. It grew a conducting nitride in 2 of 10 that did, and only from 450 °C. Of 28 that gave an oxide, another nitride or nothing, it wrongly grew the conductor in 11 (4 with that crowding), and nothing in 14. With O₂ or O₃ as the only co-reactant, all 12 processes of Co, Cu, Ni and W really gave oxides, but it gave the metal in 7. It was off by a mean 122 K (23% of the absolute temperature; +89 K with its sign) in 11 lowest reported temperatures of growth, most of all on the nitrides, against 79 K for guessing their median. In 11 temperatures of decomposition, many only bounds and none on Cu or Ni, it was off by 264 K (51%; +264 K), or 135 K (26%; +84 K) with graphite, against 66 K. Those figures count as 650 °C the 2 that didn't grow below that, and the 7 that didn't decompose (1 with graphite)."], "members": [{"member": "Al(C2H5)3", "note": "With shared crowding, 0 K. At 175 °C rev-vdW-DF2 favours solid C after Al(C2H5)3, by 1.07 eV an atom. The model keeps such atoms on top, for another dose to remove, so a real film may be less pure, or that solid. Any metal from the precursor by itself grows at this compound face's rates, though it would soon cover the face, so such growth may be false. AlCl or RuCl3 (which is assumed to be as volatile as RuI3) leaves as fast as its vapour pressure in the model allows at 400 to 625 °C in rev-vdW-DF2; 350 to 600 °C in r²SCAN+rVV10; 175 to 200 and 425 to 650 °C in optB88-vdW. That rate is an upper bound, and the pressure can be several powers of ten off, so any etching, onset or end of growth there is unsure. Each functional takes free RuCl4 at its own lowest spin, with 0 unpaired electrons in rev-vdW-DF2, but 4 in r²SCAN+rVV10. On the face they all began from rev-vdW-DF2's spin, so one that favours another may bind it too weakly, by up to several tenths of an eV. At 50 °C in rev-vdW-DF2; 175 °C in optB88-vdW the cycles don't settle, but swing, and their mean is given. Such swings need the model's uniform layer, and may not be real. In rev-vdW-DF2 at 150 to 400 °C a dose converts or removes nearly all of the main solid in the one layer within reach, so with a deeper reach it might go on.", "rev-vdW-DF2": 50.0, "optB88-vdW": 0.0, "RPBE": 0.0}, {"member": "Al(CH3)2Cl and then H2", "note": "With shared crowding, 0 K. At 200 °C rev-vdW-DF2 favours solid C after Al(CH3)2Cl, by 1.39 eV an atom; and C after H2, by 0.05 eV an atom. The model keeps such atoms on top, for another dose to remove, so a real film may be less pure, or that solid. Any metal from the precursor by itself grows at this compound face's rates, though it would soon cover the face, so such growth may be false. RuCl3 (which is assumed to be as volatile as RuI3) leaves as fast as its vapour pressure in the model allows at 400 to 600 °C in rev-vdW-DF2; 350 to 600 °C in r²SCAN+rVV10; 425 to 650 °C in optB88-vdW. That rate is an upper bound, and the pressure can be several powers of ten off, so any etching, onset or end of growth there is unsure. Each functional takes free RuCl4 at its own lowest spin, with 0 unpaired electrons in rev-vdW-DF2, but 4 in r²SCAN+rVV10. On the face they all began from rev-vdW-DF2's spin, so one that favours another may bind it too weakly, by up to several tenths of an eV. At 125 °C in r²SCAN+rVV10, where no growth is given, Ru starts to deposit within 200 more cycles, though perhaps not as the pure film. A functional was run so long at one temperature at most, so growth may start late at others too. Such swings need the model's uniform layer, and may not be real. In rev-vdW-DF2 at 150 to 400 °C a dose converts or removes nearly all of the main solid in the one layer within reach, so with a deeper reach it might go on.", "rev-vdW-DF2": 50.0, "r²SCAN+rVV10": 50.0, "optB88-vdW": 50.0, "RPBE": 0.0}, {"member": "Al(CH3)3", "note": "With shared crowding, 0 K. At 200 °C rev-vdW-DF2 favours solid C after Al(CH3)3, by 1.47 eV an atom. The model keeps such atoms on top, for another dose to remove, so a real film may be less pure, or that solid. Any metal from the precursor by itself grows at this compound face's rates, though it would soon cover the face, so such growth may be false. RuCl3 (which is assumed to be as volatile as RuI3) leaves as fast as its vapour pressure in the model allows at 400 to 625 °C in rev-vdW-DF2; 350 to 600 °C in r²SCAN+rVV10; 425 to 650 °C in optB88-vdW. That rate is an upper bound, and the pressure can be several powers of ten off, so any etching, onset or end of growth there is unsure. Each functional takes free RuCl4 at its own lowest spin, with 0 unpaired electrons in rev-vdW-DF2, but 4 in r²SCAN+rVV10. On the face they all began from rev-vdW-DF2's spin, so one that favours another may bind it too weakly, by up to several tenths of an eV. In rev-vdW-DF2 at 200 °C more of the metal goes into Ru2Al3 than into RuAl. It counts as the film because the whole deposit is within 9 at.% of its composition. At 75 °C in r²SCAN+rVV10 the cycles don't settle, but swing, and their mean is given. Such swings need the model's uniform layer, and may not be real. In rev-vdW-DF2 at 150 to 400 °C a dose converts or removes nearly all of the main solid in the one layer within reach, so with a deeper reach it might go on.", "rev-vdW-DF2": 50.0, "optB88-vdW": 50.0, "RPBE": 0.0}, {"member": "Al(CH3)3 and then H2", "note": "With shared crowding, 0 K. At 200 °C rev-vdW-DF2 favours solid C after Al(CH3)3, by 1.46 eV an atom; and C after H2, by 0.05 eV an atom. The model keeps such atoms on top, for another dose to remove, so a real film may be less pure, or that solid. Any metal from the precursor by itself grows at this compound face's rates, though it would soon cover the face, so such growth may be false. No calculated solid limits how fast AlHCl2 can leave, so that volatility is assumed. RuCl3 (which is assumed to be as volatile as RuI3) leaves as fast as its vapour pressure in the model allows at 400 to 600 °C in rev-vdW-DF2; 350 to 600 °C in r²SCAN+rVV10; 425 to 650 °C in optB88-vdW. That rate is an upper bound, and the pressure can be several powers of ten off, so any etching, onset or end of growth there is unsure. Each functional takes free RuCl4 at its own lowest spin, with 0 unpaired electrons in rev-vdW-DF2, but 4 in r²SCAN+rVV10. On the face they all began from rev-vdW-DF2's spin, so one that favours another may bind it too weakly, by up to several tenths of an eV. In rev-vdW-DF2 at 200 °C more of the metal goes into Ru2Al3 than into RuAl. It counts as the film because the whole deposit is within 9 at.% of its composition. At 75 °C in optB88-vdW, where no growth is given, Ru starts to deposit within 200 more cycles, though perhaps not as the pure film. A functional was run so long at one temperature at most, so growth may start late at others too. At 50 °C in RPBE the cycles don't settle, but swing, and their mean is given. Such swings need the model's uniform layer, and may not be real. In rev-vdW-DF2 at 150 to 400 °C a dose converts or removes nearly all of the main solid in the one layer within reach, so with a deeper reach it might go on.", "rev-vdW-DF2": 50.0, "optB88-vdW": 75.0, "RPBE": 0.0}, {"member": "Al(CH3CH(CH2)CH3)3", "note": "Any metal from the precursor by itself grows at this compound face's rates, though it would soon cover the face, so such growth may be false. AlCl or AlCl3 or RuCl3 (which is assumed to be as volatile as RuI3) leaves as fast as its vapour pressure in the model allows at 175 and 400 to 600 °C in rev-vdW-DF2; 350 to 600 °C in r²SCAN+rVV10; 75, 175 and 425 to 650 °C in optB88-vdW. That rate is an upper bound, and the pressure can be several powers of ten off, so any etching, onset or end of growth there is unsure. Each functional takes free RuCl4 at its own lowest spin, with 0 unpaired electrons in rev-vdW-DF2, but 4 in r²SCAN+rVV10. On the face they all began from rev-vdW-DF2's spin, so one that favours another may bind it too weakly, by up to several tenths of an eV. At 175, 225 and 275 to 325 °C in rev-vdW-DF2; 175 °C in r²SCAN+rVV10; 75 and 175 °C in optB88-vdW the cycles don't settle, but swing, and their mean is given. Such swings need the model's uniform layer, and may not be real. In rev-vdW-DF2 at 175 to 400 °C a dose converts or removes nearly all of the main solid in the one layer within reach, so with a deeper reach it might go on.", "rev-vdW-DF2": 0.0, "r²SCAN+rVV10": 0.0, "optB88-vdW": 0.0}, {"member": "Al(N(CH3)2)3 and then H2", "note": "With shared crowding, 0 K. At 325 °C rev-vdW-DF2 favours solid C after Al(N(CH3)2)3, by 1.22 eV an atom; and AlN after H2, by 0.78 eV an atom. The model keeps such atoms on top, for another dose to remove, so a real film may be less pure, or that solid. Any metal from the precursor by itself grows at this compound face's rates, though it would soon cover the face, so such growth may be false. RuCl3 (which is assumed to be as volatile as RuI3) leaves as fast as its vapour pressure in the model allows at 400 to 600 °C in rev-vdW-DF2; 350 to 600 °C in r²SCAN+rVV10; 425 to 650 °C in optB88-vdW. That rate is an upper bound, and the pressure can be several powers of ten off, so any etching, onset or end of growth there is unsure. Each functional takes free RuCl4 at its own lowest spin, with 0 unpaired electrons in rev-vdW-DF2, but 4 in r²SCAN+rVV10. On the face they all began from rev-vdW-DF2's spin, so one that favours another may bind it too weakly, by up to several tenths of an eV. In rev-vdW-DF2 at 325 °C more of the metal goes into Ru2Al3 than into RuAl. It counts as the film because the whole deposit is within 9 at.% of its composition. In rev-vdW-DF2 at 275 to 400 °C a dose converts or removes nearly all of the main solid in the one layer within reach, so with a deeper reach it might go on.", "rev-vdW-DF2": 50.0, "optB88-vdW": 75.0, "RPBE": 0.0}, {"member": "AlCl3 and then H2", "note": "Any metal from the precursor by itself grows at this compound face's rates, though it would soon cover the face, so such growth may be false. RuCl3 (which is assumed to be as volatile as RuI3) leaves as fast as its vapour pressure in the model allows at 400 to 600 °C in rev-vdW-DF2; 350 to 600 °C in r²SCAN+rVV10; 425 to 650 °C in optB88-vdW. That rate is an upper bound, and the pressure can be several powers of ten off, so any etching, onset or end of growth there is unsure. Each functional takes free RuCl4 at its own lowest spin, with 0 unpaired electrons in rev-vdW-DF2, but 4 in r²SCAN+rVV10. On the face they all began from rev-vdW-DF2's spin, so one that favours another may bind it too weakly, by up to several tenths of an eV. Growth counts as self-limited at 500 to 625 °C in r²SCAN+rVV10, though it's unlimited at a lower temperature. Only thresholds tell the two apart, so it may still rise in step with the dose. ", "rev-vdW-DF2": 0.0, "r²SCAN+rVV10": 0.0, "optB88-vdW": 0.0, "RPBE": 0.0}, {"member": "AlH(CH3)2", "note": "Any metal from the precursor by itself grows at this compound face's rates, though it would soon cover the face, so such growth may be false. AlCl or RuCl3 (which is assumed to be as volatile as RuI3) leaves as fast as its vapour pressure in the model allows at 175 to 200 and 400 to 625 °C in rev-vdW-DF2; 300 to 600 °C in r²SCAN+rVV10; 175 to 225 and 425 to 650 °C in optB88-vdW. That rate is an upper bound, and the pressure can be several powers of ten off, so any etching, onset or end of growth there is unsure. Each functional takes free RuCl4 at its own lowest spin, with 0 unpaired electrons in rev-vdW-DF2, but 4 in r²SCAN+rVV10. On the face they all began from rev-vdW-DF2's spin, so one that favours another may bind it too weakly, by up to several tenths of an eV. At 150 and 200 °C in r²SCAN+rVV10; 75 °C in optB88-vdW the cycles don't settle, but swing, and their mean is given. Such swings need the model's uniform layer, and may not be real. In rev-vdW-DF2 at 125 to 400 °C a dose converts or removes nearly all of the main solid in the one layer within reach, so with a deeper reach it might go on.", "rev-vdW-DF2": 0.0, "r²SCAN+rVV10": 0.0, "optB88-vdW": 0.0, "RPBE": 0.0}, {"member": "AlH3(N(CH3)3)", "note": "Any metal from the precursor by itself grows at this compound face's rates, though it would soon cover the face, so such growth may be false. No calculated solid limits how fast AlHCl2 can leave, so that volatility is assumed. That rate is an upper bound, and the pressure can be several powers of ten off, so any etching, onset or end of growth there is unsure. Each functional takes free RuCl4 at its own lowest spin, with 0 unpaired electrons in rev-vdW-DF2, but 4 in r²SCAN+rVV10. On the face they all began from rev-vdW-DF2's spin, so one that favours another may bind it too weakly, by up to several tenths of an eV. At 175 to 200 °C in rev-vdW-DF2; 275 to 300 °C in r²SCAN+rVV10; 150 to 175 °C in optB88-vdW; 50 °C in RPBE the cycles don't settle, but swing, and their mean is given. Such swings need the model's uniform layer, and may not be real. In rev-vdW-DF2 at 125 to 400 °C a dose converts or removes nearly all of the main solid in the one layer within reach, so with a deeper reach it might go on.", "rev-vdW-DF2": 0.0, "r²SCAN+rVV10": 0.0, "optB88-vdW": 0.0, "RPBE": 0.0}]}]}